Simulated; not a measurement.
{"series": "Paramagnetic pairs with F on a site of O in Hf₀.₅Zr₀.₅O₂ in hafnia's polar orthorhombic form, with Hf and Zr in alternate (001) planes, at the charge +1", "what_changes": "its partner (a small v is a vacancy)", "about": "These values are gathered from the members' own records, and the series may have further members that aren't given here. A pair of members is compared in the methods that have both. The methods disagree on it if two put it in opposite orders, each by more than any stated margin, and it's otherwise too close to tell if one is within that margin. Signs are counted likewise. A percentage is null where the mean size is within the margin. Agreement between methods doesn't show that they're right.", "quantities": [{"quantity": "the principal hyperfine coupling of ¹⁷⁷Hf, for the shell and along the axis where it's largest in HSE06, in MHz", "methods_and_checks": ["These are calculated by DFT in VASP, in HSE06, a dielectric-dependent PBE0, r²SCAN and PBEsol, all at HSE06's static structure, with no spin–orbit coupling. Even in the hybrids, a small isotropic part can be off by tens of per cent or more for that reason, as each record's tests on radicals show. Each cell has one k-point. For the same spin density a coupling goes as 1/S. Against measured couplings, HSE06's median error in size was 7% for nuclei other than transition-metal guests' own, which passed our check, and 39% for those, which missed it: d³ and d⁵ ions were too small, and the d⁷ and d⁸ ions of Co, Ni and Cu too large."], "members": [{"member": "Al_Hf, S = 1/2", "note": "on site 2 of O's 4 kinds (2 Hf and 1 Zr at a mean 2.11 Å in the crystal); a small coupling of Zr is rough; perhaps not the lowest state", "HSE06": -9.84, "DD-PBE0": -9.65, "r²SCAN": -10.4, "PBEsol": -9.95}, {"member": "Al_Zr, S = 1/2", "note": "on site 2 of O's 4 kinds (2 Hf and 1 Zr at a mean 2.11 Å in the crystal); a small coupling of Zr is rough; perhaps not the lowest state", "HSE06": -9.81, "DD-PBE0": -9.17, "r²SCAN": -9.49, "PBEsol": -7.68}, {"member": "F_O, S = 1/2", "note": "on site 1 of O's 4 kinds (1 Hf and 2 Zr at a mean 2.11 Å in the crystal) and site 2 of O's 4 kinds (2 Hf and 1 Zr at a mean 2.11 Å in the crystal); a small coupling of Zr is rough; the PAW file's error in its metal's a is large; never the lowest charge", "HSE06": -13.5, "DD-PBE0": -13.2, "r²SCAN": -17.7, "PBEsol": -7.99}, {"member": "Ga_Hf, S = 1/2", "note": "on site 2 of O's 4 kinds (2 Hf and 1 Zr at a mean 2.11 Å in the crystal); a small coupling of Zr is rough; perhaps not the lowest state", "HSE06": -11.5, "DD-PBE0": -11.4, "r²SCAN": -12.1, "PBEsol": -11.1}, {"member": "H_i, S = 1/2", "note": "on site 1 of O's 4 kinds (1 Hf and 2 Zr at a mean 2.11 Å in the crystal); a small coupling of Zr is rough; the PAW file's error in its metal's a is large; never the lowest charge", "HSE06": 27.6, "DD-PBE0": 27.8, "r²SCAN": 23.4, "PBEsol": 25.1}, {"member": "La_Hf, S = 1/2", "note": "on site 1 of O's 4 kinds (1 Hf and 2 Zr at a mean 2.11 Å in the crystal); a small coupling of Zr is rough; perhaps not the lowest state", "HSE06": -27.4, "DD-PBE0": -25.8, "r²SCAN": -23.7, "PBEsol": -19.0}, {"member": "La_Zr, S = 1/2", "note": "on site 2 of O's 4 kinds (2 Hf and 1 Zr at a mean 2.11 Å in the crystal); a small coupling of Zr is rough; perhaps not the lowest state", "HSE06": -26.7, "DD-PBE0": -25.1, "r²SCAN": -22.4, "PBEsol": -17.5}, {"member": "N_O, S = 1/2", "note": "on site 1 of O's 4 kinds (1 Hf and 2 Zr at a mean 2.11 Å in the crystal) and site 2 of O's 4 kinds (2 Hf and 1 Zr at a mean 2.11 Å in the crystal); a small coupling of Zr is rough; never the lowest charge", "HSE06": -26.3, "DD-PBE0": -25.4, "r²SCAN": -29.9, "PBEsol": -21.5}, {"member": "Sc_Hf, S = 1/2", "note": "on site 2 of O's 4 kinds (2 Hf and 1 Zr at a mean 2.11 Å in the crystal); a small coupling of Zr is rough; perhaps not the lowest state", "HSE06": -2.16, "DD-PBE0": -2.06, "r²SCAN": -2.54, "PBEsol": -3.3}, {"member": "W_Hf, S = 1", "note": "on site 2 of O's 4 kinds (2 Hf and 1 Zr at a mean 2.11 Å in the crystal); a small coupling of Zr is rough; the PAW file's error in its metal's a is large", "HSE06": 10.1, "DD-PBE0": 10.4, "r²SCAN": 10.2, "PBEsol": 12.0}, {"member": "Y_Hf, S = 1/2", "note": "on site 2 of O's 4 kinds (2 Hf and 1 Zr at a mean 2.11 Å in the crystal); a small coupling of Zr is rough; perhaps not the lowest state", "HSE06": -6.24, "DD-PBE0": -6.08, "r²SCAN": -6.67, "PBEsol": -6.2}, {"member": "Y_Zr, S = 1/2", "note": "on site 1 of O's 4 kinds (1 Hf and 2 Zr at a mean 2.11 Å in the crystal); a small coupling of Zr is rough; perhaps not the lowest state", "HSE06": -21.8, "DD-PBE0": -20.9, "r²SCAN": -20.3, "PBEsol": -15.8}], "agreement": {"margin": 1.0, "all methods": {"on_each_member's_sign": {"agree": 12, "disagree": 0}, "on_each_pair's_order": {"agree": 59, "disagree": 3, "too_close_to_tell": 4}}, "DD-PBE0 against HSE06": {"on_each_member's_sign": {"agree": 12, "disagree": 0}, "on_each_pair's_order": {"agree": 62, "disagree": 0, "too_close_to_tell": 4}, "mean_difference": 0.583, "mean_absolute_difference_as_percent_of_the_mean_size": 3.6, "mean_absolute_difference_in_changes_between_members_as_percent_of_their_mean_size": 3.3}, "r²SCAN against HSE06": {"on_each_member's_sign": {"agree": 12, "disagree": 0}, "on_each_pair's_order": {"agree": 62, "disagree": 1, "too_close_to_tell": 3}, "mean_difference": -0.337, "mean_absolute_difference_as_percent_of_the_mean_size": 12.4, "mean_absolute_difference_in_changes_between_members_as_percent_of_their_mean_size": 17.3}, "PBEsol against HSE06": {"on_each_member's_sign": {"agree": 12, "disagree": 0}, "on_each_pair's_order": {"agree": 59, "disagree": 3, "too_close_to_tell": 4}, "mean_difference": 2.89, "mean_absolute_difference_as_percent_of_the_mean_size": 21.8, "mean_absolute_difference_in_changes_between_members_as_percent_of_their_mean_size": 24.9}}}, {"quantity": "the principal hyperfine coupling of ¹⁷O, for the shell and along the axis where it's largest in HSE06, in MHz", "methods_and_checks": ["These are calculated by DFT in VASP, in HSE06, a dielectric-dependent PBE0, r²SCAN and PBEsol, all at HSE06's static structure, with no spin–orbit coupling. Even in the hybrids, a small isotropic part can be off by tens of per cent or more for that reason, as each record's tests on radicals show. Each cell has one k-point. For the same spin density a coupling goes as 1/S. Against measured couplings, HSE06's median error in size was 7% for nuclei other than transition-metal guests' own, which passed our check, and 39% for those, which missed it: d³ and d⁵ ions were too small, and the d⁷ and d⁸ ions of Co, Ni and Cu too large."], "members": [{"member": "Al_Hf, S = 1/2", "note": "on site 2 of O's 4 kinds (2 Hf and 1 Zr at a mean 2.11 Å in the crystal); a small coupling of Zr is rough; perhaps not the lowest state", "HSE06": -315.0, "DD-PBE0": -307.0, "r²SCAN": -349.0, "PBEsol": -228.0}, {"member": "Al_Zr, S = 1/2", "note": "on site 2 of O's 4 kinds (2 Hf and 1 Zr at a mean 2.11 Å in the crystal); a small coupling of Zr is rough; perhaps not the lowest state", "HSE06": -272.0, "DD-PBE0": -261.0, "r²SCAN": -294.0, "PBEsol": -205.0}, {"member": "F_O, S = 1/2", "note": "on site 1 of O's 4 kinds (1 Hf and 2 Zr at a mean 2.11 Å in the crystal) and site 2 of O's 4 kinds (2 Hf and 1 Zr at a mean 2.11 Å in the crystal); a small coupling of Zr is rough; the PAW file's error in its metal's a is large; never the lowest charge", "HSE06": -21.8, "DD-PBE0": -21.8, "r²SCAN": -23.5, "PBEsol": -17.9}, {"member": "Ga_Hf, S = 1/2", "note": "on site 2 of O's 4 kinds (2 Hf and 1 Zr at a mean 2.11 Å in the crystal); a small coupling of Zr is rough; perhaps not the lowest state", "HSE06": -313.0, "DD-PBE0": -305.0, "r²SCAN": -342.0, "PBEsol": -211.0}, {"member": "H_i, S = 1/2", "note": "on site 1 of O's 4 kinds (1 Hf and 2 Zr at a mean 2.11 Å in the crystal); a small coupling of Zr is rough; the PAW file's error in its metal's a is large; never the lowest charge", "HSE06": -16.6, "DD-PBE0": -16.4, "r²SCAN": -21.5, "PBEsol": -12.6}, {"member": "La_Hf, S = 1/2", "note": "on site 1 of O's 4 kinds (1 Hf and 2 Zr at a mean 2.11 Å in the crystal); a small coupling of Zr is rough; perhaps not the lowest state", "HSE06": -232.0, "DD-PBE0": -224.0, "r²SCAN": -243.0, "PBEsol": -178.0}, {"member": "La_Zr, S = 1/2", "note": "on site 2 of O's 4 kinds (2 Hf and 1 Zr at a mean 2.11 Å in the crystal); a small coupling of Zr is rough; perhaps not the lowest state", "HSE06": -234.0, "DD-PBE0": -225.0, "r²SCAN": -245.0, "PBEsol": -179.0}, {"member": "N_O, S = 1/2", "note": "on site 1 of O's 4 kinds (1 Hf and 2 Zr at a mean 2.11 Å in the crystal) and site 2 of O's 4 kinds (2 Hf and 1 Zr at a mean 2.11 Å in the crystal); a small coupling of Zr is rough; never the lowest charge", "HSE06": -33.3, "DD-PBE0": -33.3, "r²SCAN": -37.6, "PBEsol": -35.2}, {"member": "Sc_Hf, S = 1/2", "note": "on site 2 of O's 4 kinds (2 Hf and 1 Zr at a mean 2.11 Å in the crystal); a small coupling of Zr is rough; perhaps not the lowest state", "HSE06": -290.0, "DD-PBE0": -279.0, "r²SCAN": -302.0, "PBEsol": -180.0}, {"member": "W_Hf, S = 1", "note": "on site 2 of O's 4 kinds (2 Hf and 1 Zr at a mean 2.11 Å in the crystal); a small coupling of Zr is rough; the PAW file's error in its metal's a is large", "HSE06": 5.79, "DD-PBE0": 5.69, "r²SCAN": 1.84, "PBEsol": 6.16}, {"member": "Y_Hf, S = 1/2", "note": "on site 2 of O's 4 kinds (2 Hf and 1 Zr at a mean 2.11 Å in the crystal); a small coupling of Zr is rough; perhaps not the lowest state", "HSE06": -248.0, "DD-PBE0": -236.0, "r²SCAN": -250.0, "PBEsol": -165.0}, {"member": "Y_Zr, S = 1/2", "note": "on site 1 of O's 4 kinds (1 Hf and 2 Zr at a mean 2.11 Å in the crystal); a small coupling of Zr is rough; perhaps not the lowest state", "HSE06": -259.0, "DD-PBE0": -245.0, "r²SCAN": -260.0, "PBEsol": -168.0}], "agreement": {"margin": 1.0, "all methods": {"on_each_member's_sign": {"agree": 12, "disagree": 0}, "on_each_pair's_order": {"agree": 59, "disagree": 5, "too_close_to_tell": 2}}, "DD-PBE0 against HSE06": {"on_each_member's_sign": {"agree": 12, "disagree": 0}, "on_each_pair's_order": {"agree": 65, "disagree": 0, "too_close_to_tell": 1}, "mean_difference": 6.76, "mean_absolute_difference_as_percent_of_the_mean_size": 3.6, "mean_absolute_difference_in_changes_between_members_as_percent_of_their_mean_size": 4.2}, "r²SCAN against HSE06": {"on_each_member's_sign": {"agree": 12, "disagree": 0}, "on_each_pair's_order": {"agree": 66, "disagree": 0}, "mean_difference": -11.4, "mean_absolute_difference_as_percent_of_the_mean_size": 6.1, "mean_absolute_difference_in_changes_between_members_as_percent_of_their_mean_size": 8.7}, "PBEsol against HSE06": {"on_each_member's_sign": {"agree": 12, "disagree": 0}, "on_each_pair's_order": {"agree": 59, "disagree": 5, "too_close_to_tell": 2}, "mean_difference": 54.6, "mean_absolute_difference_as_percent_of_the_mean_size": 29.4, "mean_absolute_difference_in_changes_between_members_as_percent_of_their_mean_size": 34.9}}}, {"quantity": "the principal hyperfine coupling of ⁹¹Zr, for the shell and along the axis where it's largest in HSE06, in MHz", "methods_and_checks": ["These are calculated by DFT in VASP, in HSE06, a dielectric-dependent PBE0, r²SCAN and PBEsol, all at HSE06's static structure, with no spin–orbit coupling. Even in the hybrids, a small isotropic part can be off by tens of per cent or more for that reason, as each record's tests on radicals show. Each cell has one k-point. For the same spin density a coupling goes as 1/S. Against measured couplings, HSE06's median error in size was 7% for nuclei other than transition-metal guests' own, which passed our check, and 39% for those, which missed it: d³ and d⁵ ions were too small, and the d⁷ and d⁸ ions of Co, Ni and Cu too large."], "members": [{"member": "Al_Hf, S = 1/2", "note": "on site 2 of O's 4 kinds (2 Hf and 1 Zr at a mean 2.11 Å in the crystal); a small coupling of Zr is rough; perhaps not the lowest state", "HSE06": 8.42, "DD-PBE0": 8.38, "r²SCAN": 8.42, "PBEsol": 7.42}, {"member": "Al_Zr, S = 1/2", "note": "on site 2 of O's 4 kinds (2 Hf and 1 Zr at a mean 2.11 Å in the crystal); a small coupling of Zr is rough; perhaps not the lowest state", "HSE06": 5.44, "DD-PBE0": 5.62, "r²SCAN": 6.17, "PBEsol": 6.3}, {"member": "F_O, S = 1/2", "note": "on site 1 of O's 4 kinds (1 Hf and 2 Zr at a mean 2.11 Å in the crystal) and site 2 of O's 4 kinds (2 Hf and 1 Zr at a mean 2.11 Å in the crystal); a small coupling of Zr is rough; the PAW file's error in its metal's a is large; never the lowest charge", "HSE06": 120.0, "DD-PBE0": 125.0, "r²SCAN": 99.7, "PBEsol": 74.5}, {"member": "Ga_Hf, S = 1/2", "note": "on site 2 of O's 4 kinds (2 Hf and 1 Zr at a mean 2.11 Å in the crystal); a small coupling of Zr is rough; perhaps not the lowest state", "HSE06": 9.06, "DD-PBE0": 8.54, "r²SCAN": 8.94, "PBEsol": 7.77}, {"member": "H_i, S = 1/2", "note": "on site 1 of O's 4 kinds (1 Hf and 2 Zr at a mean 2.11 Å in the crystal); a small coupling of Zr is rough; the PAW file's error in its metal's a is large; never the lowest charge", "HSE06": 106.0, "DD-PBE0": 108.0, "r²SCAN": 88.1, "PBEsol": 66.9}, {"member": "La_Hf, S = 1/2", "note": "on site 1 of O's 4 kinds (1 Hf and 2 Zr at a mean 2.11 Å in the crystal); a small coupling of Zr is rough; perhaps not the lowest state", "HSE06": -26.0, "DD-PBE0": -25.4, "r²SCAN": -24.0, "PBEsol": -20.0}, {"member": "La_Zr, S = 1/2", "note": "on site 2 of O's 4 kinds (2 Hf and 1 Zr at a mean 2.11 Å in the crystal); a small coupling of Zr is rough; perhaps not the lowest state", "HSE06": 17.1, "DD-PBE0": 16.2, "r²SCAN": 14.2, "PBEsol": 12.6}, {"member": "N_O, S = 1/2", "note": "on site 1 of O's 4 kinds (1 Hf and 2 Zr at a mean 2.11 Å in the crystal) and site 2 of O's 4 kinds (2 Hf and 1 Zr at a mean 2.11 Å in the crystal); a small coupling of Zr is rough; never the lowest charge", "HSE06": 11.1, "DD-PBE0": 10.6, "r²SCAN": 12.1, "PBEsol": 8.81}, {"member": "Sc_Hf, S = 1/2", "note": "on site 2 of O's 4 kinds (2 Hf and 1 Zr at a mean 2.11 Å in the crystal); a small coupling of Zr is rough; perhaps not the lowest state", "HSE06": 13.7, "DD-PBE0": 12.9, "r²SCAN": 12.2, "PBEsol": 8.99}, {"member": "W_Hf, S = 1", "note": "on site 2 of O's 4 kinds (2 Hf and 1 Zr at a mean 2.11 Å in the crystal); a small coupling of Zr is rough; the PAW file's error in its metal's a is large", "HSE06": -8.53, "DD-PBE0": -8.99, "r²SCAN": -7.74, "PBEsol": -9.72}, {"member": "Y_Hf, S = 1/2", "note": "on site 2 of O's 4 kinds (2 Hf and 1 Zr at a mean 2.11 Å in the crystal); a small coupling of Zr is rough; perhaps not the lowest state", "HSE06": 12.9, "DD-PBE0": 12.3, "r²SCAN": 11.7, "PBEsol": 9.01}, {"member": "Y_Zr, S = 1/2", "note": "on site 1 of O's 4 kinds (1 Hf and 2 Zr at a mean 2.11 Å in the crystal); a small coupling of Zr is rough; perhaps not the lowest state", "HSE06": 3.08, "DD-PBE0": 2.83, "r²SCAN": 2.68, "PBEsol": 2.6}], "agreement": {"margin": 1.0, "all methods": {"on_each_member's_sign": {"agree": 12, "disagree": 0}, "on_each_pair's_order": {"agree": 62, "disagree": 0, "too_close_to_tell": 4}}, "DD-PBE0 against HSE06": {"on_each_member's_sign": {"agree": 12, "disagree": 0}, "on_each_pair's_order": {"agree": 64, "disagree": 0, "too_close_to_tell": 2}, "mean_difference": 0.309, "mean_absolute_difference_as_percent_of_the_mean_size": 3.5, "mean_absolute_difference_in_changes_between_members_as_percent_of_their_mean_size": 3.7}, "r²SCAN against HSE06": {"on_each_member's_sign": {"agree": 12, "disagree": 0}, "on_each_pair's_order": {"agree": 62, "disagree": 0, "too_close_to_tell": 4}, "mean_difference": -3.32, "mean_absolute_difference_as_percent_of_the_mean_size": 14.3, "mean_absolute_difference_in_changes_between_members_as_percent_of_their_mean_size": 16.3}, "PBEsol against HSE06": {"on_each_member's_sign": {"agree": 12, "disagree": 0}, "on_each_pair's_order": {"agree": 62, "disagree": 0, "too_close_to_tell": 4}, "mean_difference": -8.09, "mean_absolute_difference_as_percent_of_the_mean_size": 32.5, "mean_absolute_difference_in_changes_between_members_as_percent_of_their_mean_size": 35.2}}}]}